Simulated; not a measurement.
{"material": "Pnma GdAlO₃(100) on Fd-3m ZnAl₂S₄(110)", "family": "junctions of semiconductors and insulators", "design": {"substrate": "ZnAl2S4", "film": "GdAlO3", "fit": 1}, "method": "One abrupt interface between two stoichiometric slabs in vacuum, at 0 K, with the film strained to the substrate. Each crystal was relaxed beforehand in r²SCAN+rVV10 in VASP. The learned potential PET-MAD ranked its faces and endings, and with D3 chose the arrangement, and but for a ferromagnet set the film's thinning and inner displacements and each slab's far face, which DFT holds as they are. r²SCAN+rVV10 in our DFT code (PAW, 480 eV, dipole correction) relaxed up to 6 Å on each side of the interface, and the same atoms of each slab alone, for up to three pairs of endings. The values are those of the pair with the highest work of separation less what its two cuts cost in the potential. Band edges are those of the unstrained bulk crystals in HSE06, plus any spin–orbit shift from r²SCAN in VASP, lined up by the atoms' potentials in each slab's middle, and followed to the interface along any field there.", "check_against_measurements": {"summary": "The valence offsets were compared with published measurements on 103 pairs, whatever face was measured, and the conduction offsets on 40, many of them derived from measured gaps. They were 0.91 and 0.93 eV off (root mean square). Half of the valence offsets were within 0.38 eV, but 19 missed by over 1 eV, and the worst by 3.9 eV. Sorted afterwards, those with a face that is said to be made neutral by a partly filled plane, or with a warning of a field, did no better than predicting no change, and those with a gap of over 6 eV were about 1.2 eV off. The work and the dipole are unchecked. About a fifth of the library was added after this comparison: most of its magnets, ordered alloys and semimetals, every crystal of over 24 atoms, and those with Pr, Nd or a noble gas.", "properties": {"valence offset": {"bar": "missed, with a mean error in a change of 0.92 eV, against a bar of 0.35 and 1.76 for predicting no change", "least_change_taken_as_resolved": "0.95 eV"}, "conduction offset": {"bar": "missed, with a mean error in a change of 0.70 eV, against a bar of 0.35 and 1.42 for predicting no change", "least_change_taken_as_resolved": "0.95 eV"}}}, "warnings": ["The 4f electrons of Gd are held in the core, as for a trivalent atom.", "Nothing tests whether the two crystals would react, or whether this interface could be grown. Other faces, endings or oxygen contents can give very different values."], "caution": "Some of these results are doubtful; see the notes after them.", "substrate": {"formula": "ZnAl2S4", "space_group": "Fd-3m", "lattice_lengths_A": [9.982, 9.982, 9.982], "face": "(110)", "cells_in_the_ending": 1, "outer_planes_before_relaxing": "AlS₂, Zn₂Al₂S₄ at 1.9 Å", "hse06_gap_eV": 3.41, "spin_orbit_coupling_included": true, "bare_ionisation_energy_eV": 7.51, "bare_electron_affinity_eV": 4.1}, "film": {"formula": "GdAlO3", "space_group": "Pnma", "lattice_lengths_A": [5.278, 7.403, 5.214], "face": "(100)", "cells_in_the_ending": 1, "outer_planes_before_relaxing": "O₂, GdAl₂O₂ at 1.1 Å, Gd at 1.3 Å, O₂ at 2.3 Å", "hse06_gap_eV": 6.84, "spin_orbit_coupling_included": true, "bare_ionisation_energy_eV": 7.56, "bare_electron_affinity_eV": 0.72}, "fit": "2 cells of GdAlO₃(100) on 1 of ZnAl₂S₄(110), with [010] along [1-10], in 70.5 Å² and 224 atoms; the film is strained by −4.3% and −4.7% in the plane and +4.2% along its normal", "values": {"valence_offset_eV": -0.47, "conduction_offset_eV": 2.95, "work_of_separation_J_per_m2": 1.02, "shortest_distance_across_A": 1.73, "interface_dipole_eV": -0.43, "alignment": "straddling (type I), with the lower conduction edge in ZnAl₂S₄ and the higher valence edge in ZnAl₂S₄"}, "standard_errors": {}, "definitions": {"valence_offset_eV": "The film's valence edge less the substrate's.", "conduction_offset_eV": "The film's conduction edge less the substrate's.", "work_of_separation_J_per_m2": "The energy to part the interface into two relaxed slabs, with the film still strained.", "shortest_distance_across_A": "The shortest distance between an atom of the substrate and one of the film.", "interface_dipole_eV": "How far joining raises the film's levels against the substrate's, from where a common vacuum level puts them."}, "search": ["the learned potential PET-MAD, with D3's dispersion, relaxed 32 placings, and has a work of separation of 1.08 J/m² for this one", "ZnAl₂S₄ ends, before relaxing and in one cell of its face, in AlS₂, Zn₂Al₂S₄ at 1.9 Å", "GdAlO₃ ends, before relaxing and in one cell of its face, in O₂, GdAl₂O₂ at 1.1 Å, Gd at 1.3 Å, O₂ at 2.3 Å", "the potential has no spin, and was given Y in place of Gd"], "other_endings": [], "bonding": "shortest distance across 1.73 Å (O–Al, the film's atom first); contacts within 1.17 times their covalent radii and 0.7 Å of both atoms' shortest: O–Al 1.4 per nm² at 1.73 Å, Gd–S 2.8 per nm² at 2.79–3.06 Å", "structure": {"cell_A": [[7.058, 0.0, 0.0], [0.0, 9.982, 0.0], [0.0, 0.0, 56.0]], "symbols": "S Al S Zn Zn Al Al S S S S S S Al Al S S Zn Zn Al Al S S S S S S Al Al S S Zn Zn Al Al S S S S S S Al Al S S Zn Zn Al Al S S S S S S Al Al S S Zn Zn Al Al S S S S S S Al Al S S Zn Zn Al Al S S S S S Al S O O Gd O Al Al O Gd O O O O Gd O Al Al O Gd O O O O Gd O Al Al O Gd O O O O Gd O Al Al O Gd O O O O Gd O Al Al O Gd O O O O Gd O Al Al O Gd O O O O Gd O Al Al O Gd O O O O Gd O Al Al O Gd O O O O Gd O Al Al O Gd O O O O Gd O Al Al O Gd O O O O Gd O Al Al O Gd O O O O Gd O Al Al O Gd O O O O Gd O Al Al O Gd O O O O Gd O Al Al O Gd O O", "substrate_atoms": 84, "positions_from_the_learned_potential_A": [[7.06, 0.9, 7.31], [7.05, 8.89, 8.1], [7.05, 6.54, 7.79], [7.06, 2.34, 9.12], [3.53, 9.71, 9.96], [5.54, 6.06, 9.59], [1.51, 6.06, 9.6], [1.7, 8.53, 9.58], [1.84, 3.85, 9.3], [5.36, 8.53, 9.58], [5.21, 3.85, 9.3], [7.06, 6.34, 11.31], [3.53, 6.12, 10.93], [3.53, 3.75, 10.92], [7.06, 8.76, 11.34], [7.06, 1.15, 11.3], [3.53, 1.41, 11.34], [3.53, 7.4, 12.92], [7.06, 4.83, 13.11], [1.75, 1.3, 12.97], [5.31, 1.3, 12.97], [5.12, 3.66, 12.93], [5.38, 8.84, 13.01], [1.93, 3.66, 12.93], [1.67, 8.83, 13.01], [3.53, 1.34, 14.61], [7.06, 1.16, 14.61], [0.0, 8.73, 14.74], [3.53, 3.74, 14.74], [3.53, 6.15, 14.87], [7.06, 6.33, 14.87], [7.06, 2.5, 16.5], [3.53, 0.0, 16.5], [5.29, 6.24, 16.5], [1.76, 6.24, 16.5], [1.63, 8.64, 16.5], [1.89, 3.84, 16.5], [5.42, 8.64, 16.5], [5.16, 3.84, 16.5], [0.0, 6.33, 18.14], [3.53, 6.15, 18.14], [3.53, 3.74, 18.27], [0.0, 8.73, 18.27], [7.06, 1.16, 18.4], [3.53, 1.34, 18.4], [3.53, 7.49, 20.03], [0.0, 4.99, 20.03], [1.76, 1.25, 20.03], [5.29, 1.25, 20.03], [5.16, 3.65, 20.03], [5.42, 8.83, 20.03], [1.89, 3.65, 20.03], [1.63, 8.83, 20.03], [3.53, 1.34, 21.66], [0.0, 1.16, 21.66], [0.0, 8.73, 21.79], [3.53, 3.74, 21.79], [3.53, 6.15, 21.92], [0.0, 6.33, 21.92], [0.01, 2.45, 23.57], [3.53, 9.82, 23.41], [5.28, 6.27, 23.55], [1.78, 6.27, 23.55], [1.6, 8.64, 23.59], [1.87, 3.85, 23.54], [5.46, 8.64, 23.61], [5.19, 3.84, 23.55], [7.05, 6.36, 25.21], [3.52, 6.16, 25.21], [3.52, 3.78, 25.25], [0.03, 8.74, 25.54], [0.03, 1.16, 25.53], [3.5, 1.36, 25.2], [3.57, 7.6, 27.16], [6.98, 4.7, 26.65], [2.0, 1.0, 26.9], [5.09, 1.12, 26.83], [5.15, 3.53, 27.06], [5.46, 8.91, 27.23], [1.78, 3.52, 27.01], [1.62, 8.8, 27.23], [3.57, 1.37, 28.61], [3.34, 3.88, 28.59], [3.88, 6.08, 28.86], [6.71, 0.6, 48.69], [3.43, 0.6, 48.69], [1.54, 9.69, 48.19], [5.07, 7.66, 48.03], [3.37, 7.12, 47.71], [6.76, 7.12, 47.71], [1.54, 2.22, 48.01], [5.07, 9.77, 47.5], [0.07, 8.72, 46.65], [3.01, 8.72, 46.65], [6.56, 1.28, 46.1], [3.57, 1.28, 46.1], [1.54, 7.38, 45.4], [5.07, 9.35, 45.16], [3.31, 9.74, 45.04], [6.83, 9.74, 45.04], [1.54, 0.18, 44.91], [5.07, 2.19, 44.64], [0.08, 8.26, 43.9], [3.0, 8.26, 43.9], [6.53, 0.76, 43.39], [3.61, 0.76, 43.39], [1.54, 9.68, 42.63], [5.06, 7.67, 42.4], [3.31, 7.26, 42.28], [6.83, 7.26, 42.28], [1.55, 1.86, 42.17], [5.07, 9.83, 41.94], [0.07, 8.74, 41.15], [2.99, 8.76, 41.15], [6.52, 1.27, 40.67], [3.6, 1.25, 40.67], [1.54, 7.34, 39.88], [5.08, 9.34, 39.64], [3.31, 9.75, 39.53], [6.83, 9.75, 39.53], [1.53, 0.18, 39.42], [5.07, 2.19, 39.19], [0.09, 8.26, 38.4], [3.01, 8.28, 38.4], [6.54, 0.79, 37.91], [3.62, 0.77, 37.92], [1.54, 9.68, 37.13], [5.06, 7.67, 36.89], [3.31, 7.26, 36.78], [6.83, 7.26, 36.78], [1.55, 1.86, 36.67], [5.07, 9.83, 36.43], [0.09, 8.77, 35.69], [3.0, 8.76, 35.68], [6.54, 1.28, 35.16], [3.61, 1.27, 35.15], [1.55, 7.33, 34.43], [5.07, 9.36, 34.17], [3.3, 9.75, 34.0], [6.84, 9.77, 34.01], [1.55, 0.2, 33.88], [5.07, 2.13, 33.64], [0.07, 8.24, 33.02], [3.02, 8.21, 32.98], [6.51, 0.78, 32.37], [3.63, 0.75, 32.35], [1.55, 9.68, 31.54], [5.1, 7.5, 31.34], [3.25, 7.32, 31.29], [6.9, 7.43, 31.41], [1.53, 1.83, 31.07], [5.04, 9.74, 30.68], [6.99, 8.88, 30.36], [3.14, 8.82, 30.34], [6.71, 5.59, 48.69], [3.43, 5.59, 48.69], [1.54, 4.7, 48.19], [5.07, 2.67, 48.03], [3.37, 2.13, 47.71], [6.76, 2.13, 47.71], [1.54, 7.21, 48.01], [5.07, 4.78, 47.5], [0.07, 3.73, 46.65], [3.01, 3.73, 46.65], [6.56, 6.27, 46.1], [3.57, 6.27, 46.1], [1.54, 2.39, 45.4], [5.07, 4.36, 45.16], [3.31, 4.75, 45.04], [6.83, 4.75, 45.04], [1.54, 5.17, 44.91], [5.07, 7.18, 44.64], [0.08, 3.26, 43.9], [3.0, 3.26, 43.9], [6.53, 5.76, 43.39], [3.61, 5.75, 43.39], [1.54, 4.69, 42.63], [5.06, 2.68, 42.4], [3.31, 2.27, 42.28], [6.83, 2.27, 42.28], [1.55, 6.85, 42.17], [5.07, 4.84, 41.94], [0.07, 3.75, 41.15], [2.99, 3.76, 41.15], [6.52, 6.26, 40.67], [3.6, 6.24, 40.67], [1.54, 2.35, 39.88], [5.08, 4.35, 39.64], [3.31, 4.76, 39.53], [6.83, 4.76, 39.53], [1.53, 5.17, 39.42], [5.07, 7.18, 39.19], [0.09, 3.26, 38.4], [3.01, 3.28, 38.4], [6.54, 5.78, 37.91], [3.62, 5.76, 37.92], [1.54, 4.69, 37.13], [5.06, 2.68, 36.89], [3.31, 2.27, 36.78], [6.83, 2.27, 36.78], [1.55, 6.85, 36.67], [5.07, 4.84, 36.43], [0.08, 3.77, 35.69], [3.0, 3.77, 35.68], [6.52, 6.26, 35.17], [3.62, 6.25, 35.16], [1.54, 2.34, 34.44], [5.07, 4.33, 34.16], [3.31, 4.76, 34.03], [6.83, 4.77, 34.06], [1.55, 5.17, 33.92], [5.05, 7.18, 33.66], [0.07, 3.25, 33.0], [3.01, 3.23, 32.96], [6.54, 5.78, 32.43], [3.6, 5.74, 32.38], [1.52, 4.75, 31.63], [5.07, 2.52, 31.25], [3.23, 2.3, 31.4], [6.91, 2.38, 31.4], [1.5, 6.84, 31.12], [5.14, 4.82, 30.94], [7.02, 3.9, 30.36], [3.11, 3.78, 30.32]], "relaxed_positions_A": [[7.06, 0.9, 7.31], [7.05, 8.89, 8.1], [7.05, 6.54, 7.79], [7.06, 2.34, 9.12], [3.53, 9.71, 9.96], [5.54, 6.06, 9.59], [1.51, 6.06, 9.6], [1.7, 8.53, 9.58], [1.84, 3.85, 9.3], [5.36, 8.53, 9.58], [5.21, 3.85, 9.3], [7.06, 6.34, 11.31], [3.53, 6.12, 10.93], [3.53, 3.75, 10.92], [7.06, 8.76, 11.34], [7.06, 1.15, 11.3], [3.53, 1.41, 11.34], [3.53, 7.4, 12.92], [7.06, 4.83, 13.11], [1.75, 1.3, 12.97], [5.31, 1.3, 12.97], [5.12, 3.66, 12.93], [5.38, 8.84, 13.01], [1.93, 3.66, 12.93], [1.67, 8.83, 13.01], [3.53, 1.34, 14.61], [7.06, 1.16, 14.61], [0.0, 8.73, 14.74], [3.53, 3.74, 14.74], [3.53, 6.15, 14.87], [7.06, 6.33, 14.87], [7.06, 2.5, 16.5], [3.53, 0.0, 16.5], [5.29, 6.24, 16.5], [1.76, 6.24, 16.5], [1.63, 8.64, 16.5], [1.89, 3.84, 16.5], [5.42, 8.64, 16.5], [5.16, 3.84, 16.5], [0.0, 6.33, 18.14], [3.53, 6.15, 18.14], [3.53, 3.74, 18.27], [0.0, 8.73, 18.27], [7.06, 1.16, 18.4], [3.53, 1.34, 18.4], [3.53, 7.49, 20.03], [0.0, 4.99, 20.03], [1.76, 1.25, 20.03], [5.29, 1.25, 20.03], [5.16, 3.65, 20.03], [5.42, 8.83, 20.03], [1.89, 3.65, 20.03], [1.63, 8.83, 20.03], [3.53, 1.34, 21.66], [0.0, 1.16, 21.66], [0.0, 8.73, 21.79], [3.53, 3.74, 21.79], [3.53, 6.15, 21.92], [0.0, 6.33, 21.92], [0.0, 2.47, 23.58], [3.52, 9.83, 23.43], [5.27, 6.26, 23.57], [1.78, 6.26, 23.56], [1.59, 8.64, 23.58], [1.87, 3.85, 23.54], [5.46, 8.64, 23.59], [5.17, 3.84, 23.56], [7.04, 6.35, 25.21], [3.52, 6.16, 25.23], [3.51, 3.79, 25.28], [0.0, 8.73, 25.53], [0.0, 1.16, 25.52], [3.49, 1.36, 25.2], [3.55, 7.6, 27.23], [6.97, 4.72, 26.7], [1.98, 1.02, 26.9], [5.07, 1.12, 26.83], [5.14, 3.52, 27.07], [5.44, 8.92, 27.21], [1.77, 3.52, 27.02], [1.6, 8.82, 27.21], [3.54, 1.37, 28.6], [3.33, 3.83, 28.64], [3.81, 6.05, 28.88], [6.74, 0.6, 48.82], [3.45, 0.6, 48.82], [1.57, 9.69, 48.33], [5.1, 7.66, 48.16], [3.4, 7.12, 47.84], [6.79, 7.12, 47.84], [1.57, 2.22, 48.14], [5.1, 9.77, 47.63], [0.1, 8.72, 46.78], [3.03, 8.72, 46.78], [6.59, 1.28, 46.23], [3.6, 1.28, 46.23], [1.57, 7.38, 45.53], [5.1, 9.35, 45.29], [3.34, 9.75, 45.17], [6.86, 9.75, 45.17], [1.57, 0.18, 45.04], [5.09, 2.19, 44.77], [0.11, 8.26, 44.03], [3.02, 8.26, 44.03], [6.55, 0.77, 43.52], [3.64, 0.76, 43.52], [1.57, 9.68, 42.76], [5.09, 7.67, 42.53], [3.33, 7.26, 42.42], [6.86, 7.26, 42.42], [1.58, 1.86, 42.3], [5.1, 9.83, 42.07], [0.1, 8.74, 41.28], [3.02, 8.76, 41.28], [6.55, 1.27, 40.8], [3.63, 1.25, 40.8], [1.57, 7.34, 40.01], [5.11, 9.35, 39.77], [3.33, 9.75, 39.66], [6.86, 9.75, 39.66], [1.56, 0.18, 39.55], [5.1, 2.19, 39.32], [0.12, 8.26, 38.53], [3.04, 8.28, 38.53], [6.57, 0.79, 38.04], [3.65, 0.77, 38.05], [1.57, 9.68, 37.26], [5.09, 7.67, 37.02], [3.33, 7.26, 36.91], [6.86, 7.26, 36.91], [1.58, 1.86, 36.8], [5.1, 9.83, 36.57], [0.09, 8.74, 35.78], [3.04, 8.73, 35.77], [6.58, 1.26, 35.28], [3.62, 1.25, 35.27], [1.57, 7.33, 34.52], [5.1, 9.4, 34.25], [3.33, 9.74, 34.12], [6.87, 9.76, 34.12], [1.57, 0.15, 34.01], [5.11, 2.13, 33.76], [0.08, 8.27, 33.08], [3.07, 8.24, 33.04], [6.57, 0.8, 32.47], [3.63, 0.77, 32.46], [1.58, 9.68, 31.64], [5.12, 7.45, 31.36], [3.28, 7.34, 31.38], [6.93, 7.43, 31.48], [1.56, 1.86, 31.14], [5.07, 9.79, 30.74], [7.0, 8.88, 30.41], [3.19, 8.82, 30.39], [6.74, 5.6, 48.82], [3.45, 5.59, 48.82], [1.57, 4.7, 48.33], [5.1, 2.67, 48.16], [3.4, 2.13, 47.84], [6.79, 2.13, 47.84], [1.57, 7.21, 48.14], [5.1, 4.78, 47.63], [0.1, 3.73, 46.78], [3.03, 3.73, 46.78], [6.59, 6.27, 46.23], [3.6, 6.27, 46.23], [1.57, 2.39, 45.53], [5.1, 4.36, 45.29], [3.34, 4.75, 45.17], [6.86, 4.75, 45.17], [1.57, 5.17, 45.04], [5.09, 7.18, 44.77], [0.11, 3.27, 44.03], [3.02, 3.27, 44.03], [6.55, 5.76, 43.52], [3.64, 5.75, 43.52], [1.57, 4.69, 42.76], [5.09, 2.68, 42.53], [3.33, 2.27, 42.42], [6.86, 2.27, 42.42], [1.58, 6.85, 42.3], [5.1, 4.84, 42.07], [0.1, 3.75, 41.28], [3.02, 3.77, 41.28], [6.55, 6.26, 40.8], [3.63, 6.24, 40.8], [1.57, 2.35, 40.01], [5.11, 4.36, 39.77], [3.33, 4.76, 39.66], [6.86, 4.76, 39.66], [1.56, 5.17, 39.55], [5.1, 7.18, 39.32], [0.12, 3.27, 38.53], [3.04, 3.29, 38.53], [6.57, 5.78, 38.04], [3.65, 5.76, 38.05], [1.57, 4.69, 37.26], [5.09, 2.68, 37.02], [3.33, 2.27, 36.91], [6.86, 2.27, 36.91], [1.58, 6.85, 36.8], [5.1, 4.84, 36.57], [0.09, 3.74, 35.78], [3.04, 3.74, 35.77], [6.57, 6.24, 35.29], [3.63, 6.24, 35.28], [1.57, 2.34, 34.53], [5.1, 4.37, 34.23], [3.34, 4.76, 34.14], [6.86, 4.77, 34.16], [1.57, 5.12, 34.04], [5.09, 7.18, 33.76], [0.07, 3.28, 33.05], [3.07, 3.26, 33.02], [6.6, 5.8, 32.51], [3.61, 5.77, 32.48], [1.55, 4.75, 31.71], [5.1, 2.45, 31.27], [3.26, 2.3, 31.5], [6.94, 2.39, 31.47], [1.53, 6.88, 31.2], [5.16, 4.84, 31.01], [7.03, 3.88, 30.4], [3.16, 3.75, 30.37]], "largest_force_eV_per_A": 0.067}, "notes_on_the_results": {"known_limit": "An outer plane is only partly filled on ZnAl₂S₄(110) (which keeps AlS₂ of a plane of Al₂S₄). Such a face's bare levels may be far from a real surface's, and so may the line-up where the crystals hardly bond. The comparison with measurements didn't count these among its partly filled polar planes. Where our DFT code holds a lanthanide's 4f shell in the core, it uses pslibrary's PAW files with an added f projector. That projector was set by agreement with VASP, so a repeat in VASP isn't wholly independent. Our DFT code often warns that a k-mesh, which is shifted off Γ, lacks the crystal's symmetry. For 107 bulk crystals with that warning, the HSE06 gaps were within 0.1 eV of VASP's. Its effect on the slabs is untested.", "warnings": ["In the slab of GdAlO₃, the elements' potentials have shifted from the bulk's by amounts that differ by 0.68 eV, and their mean places its edges."]}, "run_times": ["structure search with the learned potential PET-MAD and D3 (224 atoms): 580 s on 16 vCPUs (AMD EPYC).", "r²SCAN+rVV10 potentials and edges of a bulk crystal in our DFT code (14 atoms): 11 s on 16 vCPUs (Intel Xeon).", "HSE06 band edges of a bulk crystal in our DFT code (14 atoms): 12 s on 16 vCPUs (AMD EPYC).", "r²SCAN+rVV10 potentials and edges of a bulk crystal in our DFT code (20 atoms): 5 s on 16 vCPUs (AMD EPYC).", "HSE06 band edges of a bulk crystal in our DFT code (20 atoms): 28 s on 16 vCPUs (AMD EPYC).", "r²SCAN+rVV10 relaxation of a slab in our DFT code, 2 runs (140 to 224 atoms): 250 to 2,660 s each on 16 vCPUs (AMD EPYC).", "r²SCAN+rVV10 single point of a slab in our DFT code, 2 runs (140 to 224 atoms): 146 to 716 s each on 16 vCPUs (AMD EPYC).", "r²SCAN+rVV10 relaxation of a slab in our DFT code (84 atoms): 102 s on 16 vCPUs (Intel Xeon).", "r²SCAN+rVV10 single point of a slab in our DFT code (84 atoms): 46 s on 16 vCPUs (AMD EPYC)."]}